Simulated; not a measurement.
{"material": "R-3m NaHF₂(11-20) on Fm-3m BaO(100)", "family": "junctions of semiconductors and insulators", "design": {"substrate": "BaO", "film": "NaHF2", "fit": 1}, "method": "One abrupt interface between two stoichiometric slabs in vacuum, at 0 K, with the film strained to the substrate. Indices are on the axes of each space group's standard setting. Each crystal was relaxed beforehand in r²SCAN+rVV10 in VASP. The learned potential PET-MAD ranked its faces and endings, and with D3 chose the arrangement, and but for magnetic metals and some other magnets set the film's thinning and inner displacements and each slab's far face, which DFT holds as they are. r²SCAN+rVV10 in our DFT code (PAW, 480 eV, dipole correction) relaxed up to 6 Å on each side of the interface, and the same atoms of each slab alone, for up to three pairs of endings. The values are those of the pair with the highest work of separation less the cost of its two cuts, which is the potential's less what the bare slabs gain in DFT. Band edges are those of the unstrained bulk crystals in HSE06, plus any spin–orbit shift from r²SCAN in VASP, lined up by the atoms' potentials in each slab's middle, and followed to the interface along any field there.", "check_against_measurements": {"summary": "The valence offsets were compared with published measurements on 103 pairs, whatever face was measured, and the conduction offsets on 40, many of them derived from measured gaps. They were 0.91 and 0.93 eV off (root mean square). Half of the valence offsets were within 0.38 eV, but 19 missed by over 1 eV, and the worst by 3.9 eV. Sorted afterwards, those with a face that is said to be made neutral by a partly filled plane, or with a warning of a field, did no better than predicting no change, and those with a gap of over 6 eV were about 1.2 eV off. The work and the dipole are unchecked. About a fifth of the library was added after this comparison: most of its magnets, ordered alloys and semimetals, every crystal of over 24 atoms, and those with Pr, Nd or a noble gas.", "properties": {"valence offset": {"bar": "missed, with a mean error in a change of 0.92 eV, against a bar of 0.35 and 1.76 for predicting no change", "least_change_taken_as_resolved": "0.95 eV"}, "conduction offset": {"bar": "missed, with a mean error in a change of 0.70 eV, against a bar of 0.35 and 1.42 for predicting no change", "least_change_taken_as_resolved": "0.95 eV"}}}, "known_limit": "Our DFT code often warns that a k-mesh, which is shifted off Γ, lacks the crystal's symmetry. For 107 bulk crystals with that warning, the HSE06 gaps were within 0.1 eV of VASP's. Its effect on the slabs is untested.", "warnings": ["Nothing tests how far the two crystals would react in time, or whether this interface could be grown. Other faces, endings or oxygen contents can give very different values."], "substrate": {"formula": "BaO", "space_group": "Fm-3m", "lattice_lengths_A": [5.516, 5.516, 5.516], "face": "(100)", "cells_in_the_ending": 1, "outer_planes_before_relaxing": "BaO, BaO at 2.8 Å", "on_the_relaxed_bare_face": "each element's outermost atom lies at a depth of 0.0 Å for Ba and 0.1 Å for O", "hse06_gap_eV": 3.23, "r2scan_rvv10_gap_without_spin_orbit_coupling_eV": 2.27, "spin_orbit_coupling_included": true, "bare_ionisation_energy_eV": 4.07, "bare_electron_affinity_eV": 0.84}, "film": {"formula": "NaHF2", "space_group": "R-3m", "lattice_lengths_A": [3.359, 3.359, 13.72], "face": "(11-20)", "cells_in_the_ending": 1, "outer_planes_before_relaxing": "NaHF₂, NaHF₂ at 1.7 Å", "on_the_relaxed_bare_face": "each element's outermost atom lies at a depth of 0.0 Å for H, 0.0 Å for F and 0.1 Å for Na", "note": "The lattice lengths are the unstrained crystal's, and the bare levels the strained film's.", "hse06_gap_eV": 9.41, "r2scan_rvv10_gap_without_spin_orbit_coupling_eV": 7.84, "spin_orbit_coupling_included": false, "bare_ionisation_energy_eV": 9.71, "bare_electron_affinity_eV": 0.3}, "fit": "4 cells of NaHF₂(11-20) on 7 of BaO(100), with [4-40-1] along [01-3], in 106.5 Å² and 274 atoms; the film is strained by +3.5% and −3.3% in the plane and −0.7% along its normal", "values": {"valence_offset_eV": -5.59, "conduction_offset_eV": 0.6, "work_of_separation_J_per_m2": 0.4, "shortest_distance_across_A": 2.33, "interface_dipole_eV": 0.05, "alignment": "straddling (type I), with the lower conduction edge in BaO and the higher valence edge in BaO"}, "standard_errors": {}, "definitions": {"valence_offset_eV": "The film's valence edge less the substrate's.", "conduction_offset_eV": "The film's conduction edge less the substrate's.", "work_of_separation_J_per_m2": "The energy to part the interface into two relaxed slabs, with the film still strained.", "shortest_distance_across_A": "The shortest distance between an atom of the substrate and one of the film.", "interface_dipole_eV": "How far joining raises the film's levels against the substrate's, from where a common vacuum level puts them."}, "search": ["the learned potential PET-MAD, with D3's dispersion, relaxed 32 placings, and has a work of separation of 0.54 J/m² for this one", "BaO ends, before relaxing and in one cell of its face, in BaO, BaO at 2.8 Å", "NaHF₂ ends, before relaxing and in one cell of its face, in NaHF₂, NaHF₂ at 1.7 Å"], "other_endings": [], "bonding": "shortest distance across 2.33 Å (Na–O, the film's atom first); contacts within 1.17 times their covalent radii and 0.7 Å of both atoms' shortest: Na–O 2.8 per nm² at 2.33–2.41 Å, F–Ba 7.5 per nm² at 2.81–3.15 Å, Na–Ba 0.9 per nm² at 3.18 Å", "structure": {"cell_A": [[3.901, 7.801, 0.0], [-11.702, 3.901, 0.0], [0.0, 0.0, 50.4]], "symbols": "Ba O Ba O Ba O Ba O Ba O Ba O Ba O Ba O Ba O Ba O Ba O Ba O Ba O Ba O Ba O Ba O Ba O Ba O Ba O Ba O Ba O Ba O Ba O Ba O Ba O Ba O Ba O Ba O Ba O Ba O Ba O Ba O Ba O Ba O Ba O Ba O Ba O Ba O Ba O Ba O Ba O Ba O Ba O Ba O Ba O Ba O Ba O Ba O Ba O Na H F F Na H F F Na H F F Na H F F Na H F F Na H F F Na H F F Na H F F Na H F F Na H F F Na H F F Na H F F Na H F F Na H F F Na H F F Na H F F Na H F F Na H F F Na H F F Na H F F Na H F F Na H F F Na H F F Na H F F Na H F F Na H F F Na H F F Na H F F Na H F F Na H F F Na H F F Na H F F Na H F F Na H F F Na H F F Na H F F Na H F F Na H F F Na H F F Na H F F Na H F F Na H F F Na H F F Na H F F", "substrate_atoms": 98, "positions_from_the_learned_potential_A": [[-7.8, 7.8, 7.23], [-5.86, 5.84, 7.37], [-5.85, 5.85, 9.96], [-7.81, 7.81, 9.9], [-7.8, 7.8, 12.74], [-5.85, 5.85, 12.74], [-5.85, 5.85, 15.5], [-7.8, 7.8, 15.5], [-7.8, 7.8, 18.26], [-5.85, 5.85, 18.26], [-5.89, 5.87, 21.0], [-7.82, 7.83, 21.15], [-7.67, 3.79, 23.9], [-5.77, 5.93, 23.55], [-7.8, 11.7, 7.23], [-5.86, 9.74, 7.37], [-5.85, 9.76, 9.96], [-0.01, 0.0, 9.9], [-7.8, 11.7, 12.74], [-5.85, 9.75, 12.74], [-5.85, 9.75, 15.5], [-7.8, 11.7, 15.5], [3.9, 7.8, 18.26], [-5.85, 9.75, 18.26], [-5.85, 9.76, 21.17], [-7.78, 11.68, 21.14], [-7.69, 7.68, 23.93], [-5.63, 9.66, 23.92], [-3.9, 7.8, 7.23], [-1.96, 5.84, 7.37], [-1.95, 5.85, 9.96], [-3.91, 7.81, 9.9], [-3.9, 7.8, 12.74], [-1.95, 5.85, 12.74], [-1.95, 5.85, 15.5], [-3.9, 7.8, 15.5], [-3.9, 7.8, 18.26], [-1.95, 5.85, 18.26], [-1.9, 5.84, 20.95], [-3.9, 7.81, 21.0], [-3.89, 3.9, 23.59], [-1.97, 5.77, 23.47], [-7.8, 3.9, 7.23], [-1.96, 9.74, 7.37], [-5.85, 1.95, 9.96], [-7.81, 3.9, 9.9], [-7.8, 3.9, 12.74], [-1.95, 9.75, 12.74], [-1.95, 9.75, 15.5], [-7.8, 3.9, 15.5], [-7.8, 3.9, 18.26], [-1.95, 9.75, 18.26], [-1.99, 9.76, 20.95], [-7.84, 3.91, 21.08], [-3.78, 7.68, 23.71], [-5.81, 2.05, 23.47], [-0.0, 3.9, 7.23], [-9.76, 5.84, 7.37], [-9.75, 5.85, 9.96], [-0.01, 3.9, 9.9], [-0.0, 3.9, 12.74], [-9.75, 5.85, 12.74], [-9.75, 5.85, 15.5], [-0.0, 3.9, 15.5], [-0.0, 3.9, 18.26], [-9.75, 5.85, 18.26], [-9.75, 5.85, 21.18], [0.05, 3.9, 21.07], [-0.11, 0.12, 23.94], [-9.74, 5.87, 23.88], [-0.0, 7.8, 7.23], [1.95, 5.84, 7.37], [1.95, 5.85, 9.96], [-0.01, 7.81, 9.9], [-0.0, 7.8, 12.74], [1.95, 5.85, 12.74], [1.95, 5.85, 15.5], [-0.0, 7.8, 15.5], [-0.0, 7.8, 18.26], [1.95, 5.85, 18.26], [1.96, 5.84, 21.17], [0.01, 7.8, 21.0], [-0.12, 4.01, 23.9], [1.75, 5.98, 23.91], [-3.9, 3.9, 7.23], [-1.96, 1.94, 7.37], [-1.95, 1.95, 9.96], [-3.91, 3.9, 9.9], [-3.9, 3.9, 12.74], [-1.95, 1.95, 12.74], [-1.95, 1.95, 15.5], [-3.9, 3.9, 15.5], [-3.9, 3.9, 18.26], [-1.95, 1.95, 18.26], [-1.91, 1.93, 21.0], [-3.9, 3.91, 21.0], [-0.11, 7.93, 23.71], [-2.01, 1.9, 23.55], [0.99, 6.83, 43.08], [-7.78, 9.76, 43.17], [-7.02, 8.92, 43.15], [3.16, 6.7, 43.15], [-0.47, 0.5, 41.55], [1.48, 4.39, 41.45], [-9.55, 7.38, 41.47], [-9.91, 4.33, 41.46], [1.0, 6.83, 39.76], [-7.78, 9.76, 39.81], [-7.13, 8.83, 39.81], [3.26, 6.79, 39.81], [-0.47, 0.5, 38.09], [1.48, 4.39, 38.09], [-9.52, 7.4, 38.09], [-9.95, 4.31, 38.09], [1.0, 6.84, 36.42], [-7.78, 9.76, 36.43], [-7.08, 8.87, 36.43], [3.22, 6.75, 36.43], [-0.47, 0.5, 34.76], [1.48, 4.39, 34.76], [-9.52, 7.4, 34.76], [-9.95, 4.31, 34.76], [1.0, 6.84, 33.09], [-7.78, 9.76, 33.09], [-7.08, 8.87, 33.09], [3.22, 6.75, 33.09], [-0.47, 0.5, 31.42], [1.48, 4.39, 31.42], [-9.52, 7.4, 31.42], [-9.95, 4.31, 31.42], [1.02, 6.81, 29.75], [-7.78, 9.76, 29.7], [-7.14, 8.82, 29.68], [3.28, 6.8, 29.69], [-0.44, 0.62, 28.12], [1.48, 4.3, 28.01], [-9.6, 7.28, 28.0], [-9.88, 4.43, 28.0], [1.32, 6.56, 26.27], [-7.79, 9.76, 26.52], [-7.4, 8.69, 26.49], [-8.18, 10.82, 26.5], [-9.73, 5.85, 43.08], [-6.81, 4.88, 43.17], [-6.04, 4.04, 43.15], [-7.57, 5.73, 43.15], [-7.3, 7.32, 41.55], [-9.25, 3.42, 41.45], [-4.68, 10.3, 41.47], [-5.04, 7.26, 41.46], [-9.73, 5.86, 39.76], [-6.8, 4.89, 39.81], [-6.15, 3.96, 39.81], [-7.46, 5.81, 39.81], [-7.29, 7.32, 38.09], [-9.24, 3.42, 38.09], [-4.64, 10.33, 38.09], [-5.07, 7.24, 38.09], [-9.73, 5.86, 36.42], [-6.81, 4.88, 36.43], [-6.1, 3.99, 36.43], [-7.51, 5.78, 36.43], [-7.29, 7.32, 34.76], [-9.24, 3.42, 34.76], [-4.64, 10.33, 34.76], [-5.07, 7.24, 34.76], [-9.73, 5.86, 33.09], [-6.81, 4.88, 33.09], [-6.1, 3.99, 33.09], [-7.51, 5.78, 33.09], [-7.29, 7.32, 31.42], [-9.24, 3.42, 31.42], [-4.64, 10.33, 31.42], [-5.07, 7.24, 31.42], [-9.73, 5.86, 29.8], [-6.8, 4.8, 29.7], [-6.13, 3.89, 29.61], [-7.47, 5.73, 29.76], [-7.34, 7.19, 28.11], [-9.24, 3.51, 28.01], [-4.71, 10.36, 27.97], [-5.1, 7.36, 27.91], [-9.74, 5.86, 26.24], [-6.72, 4.89, 26.4], [-6.02, 3.97, 26.37], [-7.49, 5.69, 26.36], [-4.86, 8.78, 43.08], [-1.93, 7.81, 43.17], [-1.17, 6.97, 43.15], [-2.69, 8.65, 43.15], [-6.32, 2.45, 41.55], [-4.37, 6.34, 41.45], [-3.7, 5.43, 41.47], [-4.06, 2.38, 41.46], [-4.86, 8.78, 39.76], [-1.93, 7.81, 39.81], [-1.27, 6.88, 39.81], [-2.59, 8.74, 39.81], [-6.32, 2.45, 38.09], [-4.37, 6.35, 38.09], [-3.67, 5.45, 38.09], [-4.09, 2.36, 38.09], [-4.86, 8.79, 36.42], [-1.93, 7.81, 36.43], [-1.23, 6.91, 36.43], [-2.63, 8.7, 36.43], [-6.32, 2.45, 34.76], [-4.37, 6.35, 34.76], [-3.67, 5.45, 34.76], [-4.09, 2.36, 34.76], [-4.86, 8.79, 33.09], [-1.93, 7.81, 33.09], [-1.23, 6.91, 33.09], [-2.63, 8.7, 33.09], [-6.32, 2.45, 31.42], [-4.37, 6.35, 31.42], [-3.67, 5.45, 31.42], [-4.09, 2.36, 31.42], [-4.88, 8.8, 29.74], [-1.93, 7.81, 29.74], [-1.22, 6.92, 29.72], [-2.64, 8.7, 29.72], [-6.36, 2.28, 27.96], [-4.4, 6.51, 28.02], [-3.68, 5.59, 28.14], [-4.08, 2.23, 28.13], [-5.21, 9.06, 26.27], [-1.94, 7.81, 26.37], [-0.99, 7.18, 26.37], [-2.89, 8.44, 26.35], [-3.88, 3.9, 43.08], [-0.96, 2.93, 43.17], [-0.19, 2.09, 43.15], [-1.72, 3.78, 43.15], [-1.45, 5.37, 41.55], [-3.4, 1.47, 41.45], [1.17, 8.35, 41.47], [0.81, 5.31, 41.46], [-3.88, 3.91, 39.76], [-0.95, 2.94, 39.81], [-0.3, 2.01, 39.81], [-1.61, 3.86, 39.81], [-1.44, 5.37, 38.09], [-3.39, 1.47, 38.09], [1.21, 8.38, 38.09], [0.78, 5.29, 38.09], [-3.88, 3.91, 36.42], [-0.96, 2.93, 36.43], [-0.25, 2.04, 36.43], [-1.66, 3.83, 36.43], [-1.44, 5.37, 34.76], [-3.39, 1.47, 34.76], [1.21, 8.38, 34.76], [0.78, 5.29, 34.76], [-3.88, 3.91, 33.09], [-0.96, 2.93, 33.09], [-0.25, 2.04, 33.09], [-1.66, 3.83, 33.09], [-1.44, 5.37, 31.42], [-3.39, 1.47, 31.42], [1.21, 8.38, 31.42], [0.78, 5.29, 31.42], [-3.88, 3.91, 29.81], [-0.96, 3.02, 29.7], [-0.3, 2.09, 29.76], [-1.63, 3.93, 29.61], [-1.4, 5.54, 27.97], [-3.37, 1.31, 28.02], [1.23, 8.26, 27.91], [0.84, 5.26, 27.97], [-3.88, 3.92, 26.82], [-1.04, 2.93, 26.41], [-0.29, 2.11, 26.37], [-1.74, 3.86, 26.38]], "relaxed_positions_A": [[-7.8, 7.8, 7.23], [-5.86, 5.84, 7.37], [-5.85, 5.85, 9.96], [-7.81, 7.81, 9.9], [-7.8, 7.8, 12.74], [-5.85, 5.85, 12.74], [-5.85, 5.85, 15.5], [-7.8, 7.8, 15.5], [-7.8, 7.8, 18.26], [-5.85, 5.85, 18.26], [-5.88, 5.87, 21.0], [-7.82, 7.84, 21.18], [-7.68, 3.84, 23.86], [-5.79, 5.92, 23.55], [-7.8, 11.7, 7.23], [-5.86, 9.74, 7.37], [-5.85, 9.76, 9.96], [-0.01, 0.0, 9.9], [-7.8, 11.7, 12.74], [-5.85, 9.75, 12.74], [-5.85, 9.75, 15.5], [-7.8, 11.7, 15.5], [3.9, 7.8, 18.26], [-5.85, 9.75, 18.26], [-5.85, 9.76, 21.15], [-7.78, 11.67, 21.18], [-7.71, 7.72, 23.9], [-5.67, 9.67, 23.94], [-3.9, 7.8, 7.23], [-1.96, 5.84, 7.37], [-1.95, 5.85, 9.96], [-3.91, 7.81, 9.9], [-3.9, 7.8, 12.74], [-1.95, 5.85, 12.74], [-1.95, 5.85, 15.5], [-3.9, 7.8, 15.5], [-3.9, 7.8, 18.26], [-1.95, 5.85, 18.26], [-1.91, 5.84, 20.94], [-3.91, 7.81, 21.03], [-3.9, 3.9, 23.59], [-1.98, 5.78, 23.47], [-7.8, 3.9, 7.23], [-1.96, 9.74, 7.37], [-5.85, 1.95, 9.96], [-7.81, 3.9, 9.9], [-7.8, 3.9, 12.74], [-1.95, 9.75, 12.74], [-1.95, 9.75, 15.5], [-7.8, 3.9, 15.5], [-7.8, 3.9, 18.26], [-1.95, 9.75, 18.26], [-1.98, 9.76, 20.94], [-7.84, 3.91, 21.12], [-3.79, 7.7, 23.69], [-5.82, 2.02, 23.47], [-0.0, 3.9, 7.23], [-9.76, 5.84, 7.37], [-9.75, 5.85, 9.96], [-0.01, 3.9, 9.9], [0.0, 3.9, 12.74], [-9.75, 5.85, 12.74], [-9.75, 5.85, 15.5], [0.0, 3.9, 15.5], [0.0, 3.9, 18.26], [-9.75, 5.85, 18.26], [-9.75, 5.85, 21.15], [0.04, 3.89, 21.12], [-0.08, 0.09, 23.9], [-9.75, 5.85, 23.88], [-0.0, 7.8, 7.23], [1.95, 5.84, 7.37], [1.95, 5.85, 9.96], [-0.01, 7.81, 9.9], [0.0, 7.8, 12.74], [1.95, 5.85, 12.74], [1.95, 5.85, 15.5], [0.0, 7.8, 15.5], [0.0, 7.8, 18.26], [1.95, 5.85, 18.26], [1.95, 5.84, 21.15], [0.01, 7.8, 21.03], [-0.12, 3.96, 23.86], [1.78, 5.94, 23.94], [-3.9, 3.9, 7.23], [-1.96, 1.94, 7.37], [-1.95, 1.95, 9.96], [-3.91, 3.9, 9.9], [-3.9, 3.9, 12.74], [-1.95, 1.95, 12.74], [-1.95, 1.95, 15.5], [-3.9, 3.9, 15.5], [-3.9, 3.9, 18.26], [-1.95, 1.95, 18.26], [-1.92, 1.93, 21.0], [-3.9, 3.9, 21.04], [-0.11, 7.9, 23.69], [-2.01, 1.89, 23.55], [0.99, 6.82, 43.08], [-7.79, 9.76, 43.16], [-7.03, 8.92, 43.15], [3.16, 6.7, 43.15], [-0.48, 0.49, 41.54], [1.48, 4.39, 41.45], [-9.56, 7.38, 41.46], [-9.92, 4.33, 41.46], [0.99, 6.83, 39.76], [-7.78, 9.76, 39.8], [-7.13, 8.83, 39.8], [3.26, 6.79, 39.8], [-0.47, 0.49, 38.09], [1.48, 4.39, 38.09], [-9.52, 7.4, 38.09], [-9.95, 4.31, 38.09], [0.99, 6.83, 36.42], [-7.79, 9.76, 36.42], [-7.08, 8.86, 36.42], [3.21, 6.75, 36.42], [-0.47, 0.49, 34.75], [1.48, 4.39, 34.75], [-9.52, 7.4, 34.75], [-9.95, 4.31, 34.75], [0.99, 6.83, 33.08], [-7.79, 9.76, 33.08], [-7.08, 8.86, 33.08], [3.21, 6.75, 33.08], [-0.47, 0.49, 31.41], [1.48, 4.39, 31.42], [-9.52, 7.4, 31.41], [-9.95, 4.31, 31.42], [1.02, 6.81, 29.71], [-7.79, 9.76, 29.71], [-7.15, 8.81, 29.71], [3.28, 6.8, 29.71], [-0.44, 0.62, 28.1], [1.48, 4.31, 28.02], [-9.6, 7.28, 28.01], [-9.88, 4.43, 28.01], [1.33, 6.53, 26.23], [-7.78, 9.76, 26.55], [-7.39, 8.7, 26.52], [-8.2, 10.81, 26.52], [-9.74, 5.85, 43.08], [-6.81, 4.88, 43.16], [-6.05, 4.04, 43.15], [-7.57, 5.72, 43.15], [-7.3, 7.32, 41.54], [-9.25, 3.42, 41.45], [-4.68, 10.3, 41.46], [-5.04, 7.26, 41.46], [-9.74, 5.86, 39.76], [-6.81, 4.89, 39.8], [-6.16, 3.95, 39.8], [-7.47, 5.81, 39.8], [-7.3, 7.32, 38.09], [-9.25, 3.42, 38.09], [-4.65, 10.33, 38.09], [-5.07, 7.24, 38.09], [-9.74, 5.86, 36.42], [-6.81, 4.88, 36.42], [-6.11, 3.99, 36.42], [-7.51, 5.78, 36.42], [-7.3, 7.32, 34.75], [-9.25, 3.42, 34.75], [-4.65, 10.33, 34.75], [-5.07, 7.24, 34.75], [-9.74, 5.86, 33.08], [-6.81, 4.88, 33.08], [-6.11, 3.99, 33.08], [-7.51, 5.78, 33.08], [-7.3, 7.32, 31.41], [-9.25, 3.42, 31.42], [-4.65, 10.33, 31.41], [-5.07, 7.24, 31.42], [-9.74, 5.86, 29.76], [-6.81, 4.8, 29.72], [-6.15, 3.89, 29.65], [-7.48, 5.74, 29.79], [-7.34, 7.19, 28.1], [-9.24, 3.51, 28.02], [-4.71, 10.35, 28.0], [-5.11, 7.34, 27.96], [-9.74, 5.86, 26.21], [-6.74, 4.88, 26.42], [-6.03, 3.96, 26.4], [-7.51, 5.69, 26.4], [-4.86, 8.78, 43.08], [-1.94, 7.81, 43.16], [-1.17, 6.97, 43.15], [-2.7, 8.65, 43.15], [-6.33, 2.44, 41.54], [-4.38, 6.34, 41.45], [-3.71, 5.43, 41.46], [-4.07, 2.38, 41.46], [-4.86, 8.78, 39.76], [-1.93, 7.81, 39.8], [-1.28, 6.88, 39.8], [-2.59, 8.74, 39.8], [-6.32, 2.45, 38.09], [-4.37, 6.34, 38.09], [-3.67, 5.45, 38.09], [-4.1, 2.36, 38.09], [-4.86, 8.78, 36.42], [-1.94, 7.81, 36.42], [-1.23, 6.91, 36.42], [-2.64, 8.7, 36.42], [-6.32, 2.45, 34.75], [-4.37, 6.34, 34.75], [-3.67, 5.45, 34.75], [-4.1, 2.36, 34.75], [-4.86, 8.78, 33.08], [-1.94, 7.81, 33.08], [-1.23, 6.91, 33.08], [-2.64, 8.7, 33.08], [-6.32, 2.45, 31.41], [-4.37, 6.34, 31.42], [-3.67, 5.45, 31.41], [-4.1, 2.36, 31.42], [-4.88, 8.81, 29.71], [-1.94, 7.81, 29.74], [-1.23, 6.91, 29.74], [-2.64, 8.71, 29.74], [-6.36, 2.28, 27.94], [-4.41, 6.5, 28.05], [-3.68, 5.56, 28.15], [-4.09, 2.25, 28.14], [-5.21, 9.09, 26.23], [-1.94, 7.81, 26.4], [-0.97, 7.2, 26.4], [-2.91, 8.41, 26.4], [-3.89, 3.9, 43.08], [-0.96, 2.93, 43.16], [-0.2, 2.09, 43.15], [-1.72, 3.77, 43.15], [-1.45, 5.37, 41.54], [-3.4, 1.47, 41.45], [1.17, 8.35, 41.46], [0.81, 5.31, 41.46], [-3.89, 3.91, 39.76], [-0.96, 2.94, 39.8], [-0.3, 2.0, 39.8], [-1.62, 3.86, 39.8], [-1.45, 5.37, 38.09], [-3.4, 1.47, 38.09], [1.2, 8.38, 38.09], [0.78, 5.29, 38.09], [-3.89, 3.91, 36.42], [-0.96, 2.93, 36.42], [-0.26, 2.04, 36.42], [-1.66, 3.83, 36.42], [-1.45, 5.37, 34.75], [-3.4, 1.47, 34.75], [1.2, 8.38, 34.75], [0.78, 5.29, 34.75], [-3.89, 3.91, 33.08], [-0.96, 2.93, 33.08], [-0.26, 2.04, 33.08], [-1.66, 3.83, 33.08], [-1.45, 5.37, 31.41], [-3.4, 1.47, 31.42], [1.2, 8.38, 31.41], [0.78, 5.29, 31.42], [-3.88, 3.91, 29.77], [-0.97, 3.02, 29.71], [-0.29, 2.07, 29.79], [-1.62, 3.92, 29.65], [-1.41, 5.53, 27.95], [-3.36, 1.31, 28.04], [1.23, 8.28, 27.96], [0.84, 5.27, 28.01], [-3.88, 3.91, 26.77], [-1.02, 2.94, 26.45], [-0.27, 2.12, 26.4], [-1.73, 3.85, 26.41]], "largest_force_eV_per_A": 0.147}, "run_times": ["structure search with the learned potential PET-MAD and D3 (274 atoms): 1,120 s on 16 vCPUs (AMD EPYC).", "r²SCAN+rVV10 potentials and edges of a bulk crystal in our DFT code, 2 runs (2 to 4 atoms): 4 s each on 16 vCPUs (AMD EPYC).", "HSE06 band edges of a bulk crystal in our DFT code, 2 runs (2 to 4 atoms): 5 to 9 s each on 16 vCPUs (AMD EPYC, Intel Xeon).", "r²SCAN+rVV10 relaxation of a slab in our DFT code, 3 runs (98 to 274 atoms): 51 to 1,319 s each on 16 vCPUs (AMD EPYC).", "r²SCAN+rVV10 single point of a slab in our DFT code, 3 runs (98 to 274 atoms): 70 to 577 s each on 16 vCPUs (AMD EPYC)."]}